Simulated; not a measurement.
{"series": "Adsorption of the hydrides of Si, P, S and Cl on Ru(0001), with a full layer of H in fcc hollows", "what_changes": "the element", "about": "These values are gathered from the members' own records, and the series may have further members that aren't given here. A pair of members is compared in the methods that have both. The methods disagree on it if two put it in opposite orders, each by more than any stated margin, and it's otherwise too close to tell if one is within that margin. Signs are counted likewise. A percentage is null where the mean size is within the margin. Agreement between methods doesn't show that they're right.", "quantities": [{"quantity": "adsorption energy, in eV", "methods_and_checks": ["Plane-wave PAW DFT, with one adsorbate in a periodic slab's cell. A learned potential proposed the poses, r²SCAN+rVV10 relaxed the best, and the other functionals took its lowest structure, which they relaxed again on metals and left as it was elsewhere, so another form may be lower in them. Each value is for the lowest structure found in which the adsorbate stays whole, counted from the clean slab and the free adsorbate, and is negative for binding. A member that reacted in every start, or in effect in its lowest structure, is missing. Reactions weren't searched for and no barrier was calculated, so a member with no remark on a lower product may be only metastable too. Members can also differ in their cell, as each one's coverage shows, and unlike surfaces in their slab's thickness and in how fully they're ended."], "members": [{"member": "SiH4", "note": "1.0 per nm²; no bond to the surface; its class is unchecked against measurements", "r²SCAN+rVV10": -0.22, "rev-vdW-DF2": -0.19, "vdW-DF2": -0.19}, {"member": "PH3", "note": "1.0 per nm²; P bonded to the surface's Ru at 2.29 Å; its class is unchecked against measurements", "r²SCAN+rVV10": -0.64, "rev-vdW-DF2": -0.52, "vdW-DF2": -0.2, "RPBE": -0.02}, {"member": "H2S", "note": "1.0 per nm²; no bond to the surface; its class is unchecked against measurements", "r²SCAN+rVV10": -0.21, "rev-vdW-DF2": -0.18, "vdW-DF2": -0.17}, {"member": "HCl", "note": "1.0 per nm²; no bond to the surface; its class is unchecked against measurements", "r²SCAN+rVV10": -0.18, "rev-vdW-DF2": -0.16, "vdW-DF2": -0.15}], "agreement": {"margin": 0.05, "all methods": {"on_each_member's_sign": {"agree": 3, "disagree": 0, "too_close_to_tell": 1}, "on_each_pair's_order": {"agree": 0, "disagree": 0, "too_close_to_tell": 6}}, "rev-vdW-DF2 against r²SCAN+rVV10": {"on_each_member's_sign": {"agree": 4, "disagree": 0}, "on_each_pair's_order": {"agree": 3, "disagree": 0, "too_close_to_tell": 3}, "mean_difference": 0.05, "mean_absolute_difference_as_percent_of_the_mean_size": 16.0, "mean_absolute_difference_in_changes_between_members_as_percent_of_their_mean_size": 21.6}, "vdW-DF2 against r²SCAN+rVV10": {"on_each_member's_sign": {"agree": 4, "disagree": 0}, "on_each_pair's_order": {"agree": 0, "disagree": 0, "too_close_to_tell": 6}, "mean_difference": 0.135, "mean_absolute_difference_as_percent_of_the_mean_size": 43.2, "mean_absolute_difference_in_changes_between_members_as_percent_of_their_mean_size": 89.2}}}]}